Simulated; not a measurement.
{"formula": "TiNiAg", "space_group": "I4mm", "property": "magnetic ground state among collinear orders", "method": {"name": "r²SCAN", "program": "dft", "known_error": "On metals of V to Ni other than oxides and halides in our tests, it told rightly whether a magnet has a net moment or is an antiferromagnet in 82 of 96, made strong magnets' net moments 14% too large on average, and gave moments to 13 of 22 that have no magnetic order. Its competing phases and elements may have used any of our builds. Put on one zero, their energies agreed within 0.13 meV per atom in nine of ten, but about one magnetic run in fifty ended in another state."}, "structure": {"cell": {"a": 3.169, "c": 8.655}, "sites": [["Ti", "2a", 0, 0, 0], ["Ni", "2a", 0, 0, 0.3696], ["Ag", "2a", 0, 0, 0.6894]], "relaxed_in": "r²SCAN", "starting_structure": "a guess, made by putting other elements into another crystal's structure, and relaxing or resizing it with learned potentials"}, "values": {"magnetic_order": "none", "kind_of_order_is_decided_in_this_method": true, "net_moment_μB_per_formula_unit": 0.0}, "ground_state": {"method": "r²SCAN", "program": "dft", "energy_above_hull_meV_per_atom": 115}, "notes_on_the_results": {"notes": ["No lower state came from starting with parallel or opposed spins."]}}